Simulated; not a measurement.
{"series": "Local modes of N on a site of O paired with another defect, in bixbyite Y₂O₃", "what_changes": "the partner, with the pair's charge", "about": "These values are gathered from the members' own records, and the series may have further members that aren't given here. A pair of members is compared in the methods that have both. The methods disagree on it if two put it in opposite orders, each by more than any stated margin, and it's otherwise too close to tell if one is within that margin. Signs are counted likewise. A percentage is null where the mean size is within the margin. Agreement between methods doesn't show that they're right.", "quantities": [{"quantity": "the harmonic wavenumber of the highest local vibrational mode of the defect's light atoms and their neighbours, in cm⁻¹", "methods_and_checks": ["Plane-wave PAW DFT in VASP, by finite displacements, in cells of 64 to 224 sites. Each method relaxes the defect itself, on one fixed lattice. A mode counts as local only outside the host's phonon bands, so a defect with none may still vibrate faster than one whose mode lies in a gap between them. Another method's value is for the mode that is highest in r²SCAN, though it may not be that method's own highest. It's r²SCAN's value times their ratio, which may be from a smaller cell or fewer k-points. A small v is a vacancy. For modes of heavier atoms, r²SCAN passed a check against 45 measured lines in semiconductors, with none in an oxide. It found no mode for one. Its harmonic values of the rest were 2.0% off on average and 9% at worst, and its changes between defects in one host were 8% off, with the right sign in 269 of the 270 that were over 3%. HSE06 was about 2% off, and PBEsol and RPBE 3 to 4% too low."], "members": [{"member": "N_O–v_O(+1)", "note": "In r²SCAN it lies 8% above the host's phonon bands. The light atom with the largest share is N (74%), which is nearest to Y at 2.17 Å and Y at 2.28 Å.", "r²SCAN": 671.0, "HSE06": 673.0, "PBEsol": 647.0, "RPBE": 667.0}, {"member": "N_O–v_O(-1)", "note": "In r²SCAN it lies 1% above the host's phonon bands, but so near them that the longest longitudinal optical waves, which the cell lacks, may reach it. The light atom with the largest share is N (53%), which is nearest to Y at 2.22 Å and Y at 2.23 Å.", "r²SCAN": 626.0, "HSE06": 628.0, "PBEsol": 602.0, "RPBE": 620.0}, {"member": "N_O–v_O(0)", "note": "In r²SCAN it lies 4% above the host's phonon bands, but so near them that the longest longitudinal optical waves, which the cell lacks, may reach it. The light atom with the largest share is N (66%), which is nearest to Y at 2.20 Å and Y at 2.26 Å.", "r²SCAN": 645.0, "HSE06": 644.0, "PBEsol": 622.0, "RPBE": 639.0}, {"member": "N_O–v_Y(+1)", "note": "In r²SCAN it lies 71% above the host's phonon bands. The light atom with the largest share is N (56%), which is nearest to O at 1.37 Å and O at 1.38 Å.", "r²SCAN": 1061.0, "HSE06": 1126.0, "PBEsol": 1052.0, "RPBE": 1023.0}, {"member": "N_O–v_Y(+2)", "note": "In r²SCAN it lies 113% above the host's phonon bands. The light atom with the largest share is N (52%), which is nearest to O at 1.26 Å and O at 1.27 Å.", "r²SCAN": 1320.0, "HSE06": 1413.0, "PBEsol": 1293.0, "RPBE": 1267.0}, {"member": "N_O–v_Y(+4)", "note": "In r²SCAN it lies 133% above the host's phonon bands. The light atom with the largest share is N (71%), which is nearest to O at 1.24 Å and O at 1.26 Å.", "r²SCAN": 1443.0, "HSE06": 1535.0, "PBEsol": 1437.0}, {"member": "N_O–v_Y(-3)", "note": "In r²SCAN it lies 1% above the host's phonon bands, but so near them that the longest longitudinal optical waves, which the cell lacks, may reach it. The light atom with the largest share is N (48%), which is nearest to Y at 2.22 Å and Y at 2.23 Å. The defect has another mode, which lies higher and above the bands, but has no value here.", "r²SCAN": 627.0, "HSE06": 629.0, "PBEsol": 607.0, "RPBE": 617.0}, {"member": "N_O–v_Y(0)", "note": "In r²SCAN it lies 132% above the host's phonon bands. The light atom with the largest share is N (55%), which is nearest to O at 1.26 Å and Y at 2.71 Å.", "r²SCAN": 1433.0, "HSE06": 1521.0, "PBEsol": 1444.0, "RPBE": 1410.0}, {"member": "N_O–N_O(+1)", "note": "In r²SCAN it lies 72% above the host's phonon bands. The light atom with the largest share is N (50%), which is nearest to N at 1.39 Å and Y at 2.28 Å.", "r²SCAN": 1062.0, "HSE06": 1120.0, "PBEsol": 1086.0, "RPBE": 1050.0}, {"member": "N_O–N_O(+2)", "note": "In r²SCAN it lies 132% above the host's phonon bands. The light atom with the largest share is N (50%), which is nearest to N at 1.28 Å and Y at 2.36 Å.", "r²SCAN": 1438.0, "HSE06": 1510.0, "PBEsol": 1429.0, "RPBE": 1407.0}, {"member": "N_O–N_O(+3)", "note": "In r²SCAN it lies 204% above the host's phonon bands. The light atom with the largest share is N (50%), which is nearest to N at 1.18 Å and Y at 2.42 Å.", "r²SCAN": 1880.0, "HSE06": 1992.0, "PBEsol": 1833.0, "RPBE": 1812.0}, {"member": "N_O–N_O(+4)", "note": "In r²SCAN it lies 249% above the host's phonon bands. The light atom with the largest share is N (50%), which is nearest to N at 1.12 Å and Y at 2.66 Å.", "r²SCAN": 2163.0, "HSE06": 2331.0, "PBEsol": 2061.0, "RPBE": 2064.0}, {"member": "F_O–N_O(0)", "note": "In r²SCAN it lies 6% above the host's phonon bands, but so near them that the longest longitudinal optical waves, which the cell lacks, may reach it. The light atom with the largest share is N (67%), which is nearest to Y at 2.20 Å and Y at 2.25 Å.", "r²SCAN": 653.0, "HSE06": 652.0, "PBEsol": 629.0, "RPBE": 645.0}, {"member": "Al_Y–N_O(+2)", "note": "In r²SCAN it lies 54% above the host's phonon bands. The light atom with the largest share is N (52%), which is nearest to O at 1.41 Å and Al at 1.91 Å.", "r²SCAN": 950.0, "HSE06": 1035.0, "PBEsol": 975.0, "RPBE": 925.0}, {"member": "Al_Y–N_O(+3)", "note": "In r²SCAN it lies 45% above the host's phonon bands. The light atom with the largest share is N (64%), which is nearest to O at 1.48 Å and O at 1.51 Å.", "r²SCAN": 900.0, "HSE06": 954.0, "PBEsol": 895.0, "RPBE": 868.0}, {"member": "Al_Y–N_O(+4)", "note": "In r²SCAN it lies 92% above the host's phonon bands. The light atom with the largest share is N (62%), which is nearest to O at 1.33 Å and O at 1.38 Å.", "r²SCAN": 1189.0, "HSE06": 1267.0, "PBEsol": 1169.0, "RPBE": 1138.0}, {"member": "Al_Y–N_O(-1)", "note": "In r²SCAN it lies 5% above the host's phonon bands, but so near them that the longest longitudinal optical waves, which the cell lacks, may reach it. The light atom with the largest share is N (21%), which is nearest to Al at 1.92 Å and Y at 2.32 Å.", "r²SCAN": 651.0, "HSE06": 650.0, "PBEsol": 625.0, "RPBE": 641.0}, {"member": "N_O–Si_Y(+2)", "note": "In r²SCAN it lies 41% above the host's phonon bands. The light atom with the largest share is N (60%), which is nearest to O at 1.60 Å and Si at 1.74 Å.", "r²SCAN": 870.0, "HSE06": 889.0, "PBEsol": 853.0, "RPBE": 845.0}, {"member": "N_O–Si_Y(+3)", "note": "In r²SCAN it lies 59% above the host's phonon bands. The light atom with the largest share is N (52%), which is nearest to O at 1.40 Å and Si at 1.81 Å.", "r²SCAN": 986.0, "HSE06": 1077.0, "PBEsol": 1000.0, "RPBE": 952.0}, {"member": "N_O–Si_Y(+4)", "note": "In r²SCAN it lies 56% above the host's phonon bands. The light atom with the largest share is N (62%), which is nearest to O at 1.46 Å and O at 1.48 Å.", "r²SCAN": 966.0, "HSE06": 1021.0, "PBEsol": 954.0, "RPBE": 932.0}, {"member": "N_O–Si_Y(-2)", "note": "In r²SCAN it lies 40% above the host's phonon bands. The light atom with the largest share is N (69%), which is nearest to Si at 1.71 Å and Y at 2.34 Å.", "r²SCAN": 869.0, "HSE06": 872.0, "PBEsol": 835.0, "RPBE": 854.0}, {"member": "N_O–Si_Y(0)", "note": "In r²SCAN it lies 28% above the host's phonon bands. The light atom with the largest share is N (63%), which is nearest to Si at 1.74 Å and Y at 2.43 Å.", "r²SCAN": 795.0, "HSE06": 797.0, "PBEsol": 771.0, "RPBE": 781.0}, {"member": "Ca_Y–N_O(+1)", "note": "In r²SCAN it lies 58% above the host's phonon bands. The light atom with the largest share is N (55%), which is nearest to O at 1.40 Å and Ca at 2.36 Å.", "r²SCAN": 978.0, "HSE06": 1065.0, "PBEsol": 1008.0, "RPBE": 968.0}, {"member": "Ca_Y–N_O(+2)", "note": "In r²SCAN it lies 126% above the host's phonon bands. The light atom with the largest share is N (54%), which is nearest to O at 1.27 Å and Ca at 2.44 Å.", "r²SCAN": 1399.0, "HSE06": 1508.0, "PBEsol": 1382.0, "RPBE": 1352.0}, {"member": "Ca_Y–N_O(+3)", "note": "In r²SCAN it lies 74% above the host's phonon bands. The light atom with the largest share is N (59%), which is nearest to O at 1.36 Å and O at 1.39 Å.", "r²SCAN": 1079.0, "HSE06": 1150.0, "PBEsol": 1064.0, "RPBE": 1043.0}, {"member": "Ge_Y–N_O(+1)", "note": "In r²SCAN it lies 8% above the host's phonon bands. The light atom with the largest share is N (35%), which is nearest to Ge at 1.86 Å and Y at 2.52 Å.", "r²SCAN": 670.0, "HSE06": 677.0, "PBEsol": 643.0, "RPBE": 646.0}, {"member": "Ge_Y–N_O(+3)", "note": "In r²SCAN it lies 74% above the host's phonon bands. The light atom with the largest share is N (52%), which is nearest to O at 1.37 Å and Ge at 1.90 Å.", "r²SCAN": 1078.0, "HSE06": 1161.0, "PBEsol": 1091.0, "RPBE": 1062.0}, {"member": "Ge_Y–N_O(+4)", "note": "In r²SCAN it lies 49% above the host's phonon bands. The light atom with the largest share is N (64%), which is nearest to O at 1.45 Å and O at 1.48 Å.", "r²SCAN": 924.0, "HSE06": 987.0, "PBEsol": 918.0, "RPBE": 891.0}, {"member": "Ge_Y–N_O(-2)", "note": "In r²SCAN it lies 13% above the host's phonon bands. The light atom with the largest share is N (80%), which is nearest to Ge at 1.85 Å and Y at 2.27 Å.", "r²SCAN": 701.0, "HSE06": 709.0, "PBEsol": 665.0, "RPBE": 665.0}, {"member": "Ge_Y–N_O(0)", "note": "In r²SCAN it lies 14% above the host's phonon bands. The light atom with the largest share is N (81%), which is nearest to Ge at 1.83 Å and Y at 2.39 Å.", "r²SCAN": 708.0, "HSE06": 711.0, "PBEsol": 679.0, "RPBE": 686.0}, {"member": "Hf_Y–N_O(+1)", "note": "In r²SCAN it lies 4% above the host's phonon bands, but so near them that the longest longitudinal optical waves, which the cell lacks, may reach it. The light atom with the largest share is N (40%), which is nearest to Hf at 2.13 Å and Y at 2.40 Å.", "r²SCAN": 646.0, "HSE06": 643.0, "PBEsol": 621.0, "RPBE": 635.0}, {"member": "Hf_Y–N_O(-1)", "note": "In r²SCAN it lies 17% above the host's phonon bands. The light atom with the largest share is N (76%), which is nearest to Hf at 2.03 Å and Y at 2.31 Å.", "r²SCAN": 722.0, "HSE06": 724.0, "PBEsol": 695.0, "RPBE": 713.0}, {"member": "Hf_Y–N_O(0)", "note": "In r²SCAN it lies 14% above the host's phonon bands. The light atom with the largest share is N (74%), which is nearest to Hf at 2.04 Å and Y at 2.27 Å.", "r²SCAN": 707.0, "HSE06": 709.0, "PBEsol": 683.0, "RPBE": 695.0}], "agreement": {"margin": 10.0, "all methods": {"on_each_member's_sign": {"agree": 33, "disagree": 0}, "on_each_pair's_order": {"agree": 502, "disagree": 3, "too_close_to_tell": 23}}, "HSE06 against r²SCAN": {"on_each_member's_sign": {"agree": 33, "disagree": 0}, "on_each_pair's_order": {"agree": 508, "disagree": 1, "too_close_to_tell": 19}, "mean_difference": 47.6, "mean_absolute_difference_as_percent_of_the_mean_size": 4.8, "mean_absolute_difference_in_changes_between_members_as_percent_of_their_mean_size": 12.9}, "PBEsol against r²SCAN": {"on_each_member's_sign": {"agree": 33, "disagree": 0}, "on_each_pair's_order": {"agree": 507, "disagree": 2, "too_close_to_tell": 19}, "mean_difference": -16.4, "mean_absolute_difference_as_percent_of_the_mean_size": 2.4, "mean_absolute_difference_in_changes_between_members_as_percent_of_their_mean_size": 6.2}, "RPBE against r²SCAN": {"on_each_member's_sign": {"agree": 32, "disagree": 0}, "on_each_pair's_order": {"agree": 474, "disagree": 0, "too_close_to_tell": 22}, "mean_difference": -26.7, "mean_absolute_difference_as_percent_of_the_mean_size": 2.7, "mean_absolute_difference_in_changes_between_members_as_percent_of_their_mean_size": 5.6}}}]}